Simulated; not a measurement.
{"series": "Local modes of Si_La–v_O in hexagonal La₂O₃, by charge", "what_changes": "the charge", "about": "These values are gathered from the members' own records, and the series may have further members that aren't given here. A pair of members is compared in the methods that have both. The methods disagree on it if two put it in opposite orders, each by more than any stated margin, and it's otherwise too close to tell if one is within that margin. Signs are counted likewise. A percentage is null where the mean size is within the margin. Agreement between methods doesn't show that they're right.", "quantities": [{"quantity": "the harmonic wavenumber of the highest local vibrational mode of the defect's light atoms and their neighbours, in cm⁻¹", "methods_and_checks": ["Plane-wave PAW DFT in VASP, by finite displacements, in cells of 64 to 224 sites. Each method relaxes the defect itself, on one fixed lattice. A mode counts as local only outside the host's phonon bands, so a defect with none may still vibrate faster than one whose mode lies in a gap between them. Another method's value is for the mode that is highest in r²SCAN, though it may not be that method's own highest. It's r²SCAN's value times their ratio, which may be from a smaller cell or fewer k-points. A small v is a vacancy. For modes of heavier atoms, r²SCAN passed a check against 45 measured lines in semiconductors, with none in an oxide. It found no mode for one. Its harmonic values of the rest were 2.0% off on average and 9% at worst, and its changes between defects in one host were 8% off, with the right sign in 269 of the 270 that were over 3%. HSE06 was about 2% off, and PBEsol and RPBE 3 to 4% too low."], "members": [{"member": "+1", "note": "In r²SCAN it lies 26% above the host's phonon bands. The light atom with the largest share is Si (40%), which is nearest to O at 1.71 Å and O at 1.71 Å.", "r²SCAN": 696.0, "HSE06": 707.0, "PBEsol": 660.0, "RPBE": 656.0}, {"member": "+2", "note": "In r²SCAN it lies 55% above the host's phonon bands. The light atom with the largest share is Si (48%), which is nearest to O at 1.65 Å and O at 1.65 Å.", "r²SCAN": 856.0, "HSE06": 870.0, "PBEsol": 832.0, "RPBE": 826.0}, {"member": "+3", "note": "In r²SCAN it lies 53% above the host's phonon bands. The light atom with the largest share is Si (47%), which is nearest to O at 1.66 Å and O at 1.66 Å.", "r²SCAN": 845.0, "HSE06": 853.0, "PBEsol": 818.0, "RPBE": 821.0}], "agreement": {"margin": 10.0, "all methods": {"on_each_member's_sign": {"agree": 3, "disagree": 0}, "on_each_pair's_order": {"agree": 2, "disagree": 0, "too_close_to_tell": 1}}, "HSE06 against r²SCAN": {"on_each_member's_sign": {"agree": 3, "disagree": 0}, "on_each_pair's_order": {"agree": 3, "disagree": 0}, "mean_difference": 11.0, "mean_absolute_difference_as_percent_of_the_mean_size": 1.4, "mean_absolute_difference_in_changes_between_members_as_percent_of_their_mean_size": 3.8}, "PBEsol against r²SCAN": {"on_each_member's_sign": {"agree": 3, "disagree": 0}, "on_each_pair's_order": {"agree": 3, "disagree": 0}, "mean_difference": -29.0, "mean_absolute_difference_as_percent_of_the_mean_size": 3.6, "mean_absolute_difference_in_changes_between_members_as_percent_of_their_mean_size": 7.5}, "RPBE against r²SCAN": {"on_each_member's_sign": {"agree": 3, "disagree": 0}, "on_each_pair's_order": {"agree": 2, "disagree": 0, "too_close_to_tell": 1}, "mean_difference": -31.3, "mean_absolute_difference_as_percent_of_the_mean_size": 3.9, "mean_absolute_difference_in_changes_between_members_as_percent_of_their_mean_size": 10.0}}}]}